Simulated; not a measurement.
{"material": "Pmmn CuTe(001) on Pmn2₁ Cu₂HgSiSe₄(010)", "family": "metals on semiconductors and insulators", "design": {"substrate": "Cu2HgSiSe4", "film": "CuTe", "fit": 1}, "method": "One abrupt interface between two stoichiometric slabs in vacuum, at 0 K, with the film strained to the substrate. Indices are on the axes of each space group's standard setting. Each crystal was relaxed beforehand in r²SCAN+rVV10 in VASP. The learned potential PET-MAD ranked its faces and endings, and with D3 chose the arrangement, and but for magnetic metals and some other magnets set the film's thinning and inner displacements and each slab's far face, which DFT holds as they are. r²SCAN+rVV10 in our DFT code (PAW, 480 eV, dipole correction) relaxed up to 6 Å on each side of the interface, and the same atoms of each slab alone, for up to three pairs of endings. The values are those of the pair with the highest work of separation less the cost of its two cuts, which is the potential's less what the bare slabs gain in DFT. Band edges are those of the unstrained bulk crystals in HSE06, plus any spin–orbit shift from r²SCAN in VASP, lined up by the atoms' potentials in each slab's middle, and followed to the interface along any field there.", "check_against_measurements": {"summary": "The barriers were compared with published measurements on 249 pairs, whatever face was measured and with a pair's two barriers related by its measured gap, and were 0.45 eV off for electrons and 0.53 for holes (root mean square), with the largest misses on wide gaps. Their differences between two substrates under one metal beat predicting none, though for electrons only narrowly without the gaps of over 5 eV, but those between two metals on one substrate didn't: they were 0.44 eV off against 0.38, though 70% of those measured at 0.2 eV or more had the right sign. The works were compared with those of 62 pairs, mostly from liquid drops on ceramics or glass and then raised by 28% (the median by which the solid metals' calculated surface energies exceed their liquids' measured surface tensions), and were 0.76 J/m² too high on average, most of all on nitrides, SiC and diamond, and their differences were worse than predicting none (1.04 against 0.54 J/m²). The dipole is unchecked. Where two metals' barriers were calculated to differ by 0.65 eV or more, the measured difference was typically a third of that, so a ranking of metals is the calculation's, and may not hold in real contacts. The 25 electron barriers that were calculated at 0.6 eV or less, with 1.5 eV or more for holes, were 0.5 eV too low on average. About a fifth of the library was added after this comparison: most of its magnets, ordered alloys and semimetals, every crystal of over 24 atoms, and those with Pr, Nd or a noble gas. Eleven electron barriers with those metals, seven of them Cr's, were then 0.77 eV off, or 0.43 without Cr on BN, which was 2.2 eV too low. Three more were stopped unfinished.", "properties": {"electron barrier": {"bar": "missed, with an error in a change of substrate of 0.63 eV, against a bar of 0.40 and 1.31 for predicting no change", "least_change_taken_as_resolved": "0.65 eV"}, "hole barrier": {"bar": "missed, with an error in a change of substrate of 0.80 eV, against a bar of 0.40 and 1.71 for predicting no change", "least_change_taken_as_resolved": "0.8 eV"}}, "failed": {"a barrier's change between two metals on one substrate": "an error of 0.44 eV, against a bar of 0.40 and 0.38 for predicting no change", "work of separation": "an error in a change of 1.04 J/m², against a bar of 0.45 and 0.54 for predicting no change"}}, "warnings": ["Spin–orbit coupling may close or invert Cu₂HgSiSe₄'s gap, which these edges don't allow for, so they may be out by a few tenths of an eV.", "Nothing tests how far the two crystals would react in time, or whether this interface could be grown. Other faces, endings or oxygen contents can give very different values."], "caution": "Some of these results are doubtful; see the notes after them.", "substrate": {"formula": "Cu2HgSiSe4", "space_group": "Pmn2_1", "lattice_lengths_A": [8.003, 6.772, 6.574], "face": "(010)", "cells_in_the_ending": 1, "outer_planes_before_relaxing": "Cu₂Se₂, SiSe at 1.0 Å, HgSe at 1.3 Å", "on_the_relaxed_bare_face": "each element's outermost atom lies at a depth of 0.0 Å for Se, 0.9 Å for Cu, 1.2 Å for Si and 1.3 Å for Hg", "hse06_gap_eV": 1.04, "r2scan_rvv10_gap_without_spin_orbit_coupling_eV": 0.31, "spin_orbit_coupling_included": true, "bare_ionisation_energy_eV": 5.53, "bare_electron_affinity_eV": 4.49}, "film": {"formula": "CuTe", "space_group": "Pmmn", "lattice_lengths_A": [3.195, 3.984, 7.101], "face": "(001)", "cells_in_the_ending": 1, "outer_planes_before_relaxing": "Te, Cu at 1.7 Å, Cu at 2.2 Å", "on_the_relaxed_bare_face": "each element's outermost atom lies at a depth of 0.0 Å for Te and 1.6 Å for Cu", "note": "The lattice lengths are the unstrained crystal's, and the bare levels the strained film's.", "bare_work_function_eV": 4.85}, "fit": "4 cells of CuTe(001) on 1 of Cu₂HgSiSe₄(010), with [100] along [001], in 52.6 Å² and 96 atoms; the film is strained by +2.9% and +0.4% in the plane and −2.2% along its normal", "values": {"electron_barrier_eV": 0.43, "hole_barrier_eV": 0.61, "work_of_separation_J_per_m2": 0.31, "shortest_distance_across_A": 3.76, "interface_dipole_eV": -0.07}, "standard_errors": {}, "definitions": {"electron_barrier_eV": "The substrate's conduction edge less the Fermi level.", "hole_barrier_eV": "The Fermi level less the substrate's valence edge.", "work_of_separation_J_per_m2": "The energy to part the interface into two relaxed slabs, with the film still strained.", "shortest_distance_across_A": "The shortest distance between an atom of the substrate and one of the film.", "interface_dipole_eV": "How far joining raises the film's levels against the substrate's, from where a common vacuum level puts them."}, "search": ["the learned potential PET-MAD, with D3's dispersion, relaxed 32 placings, and has a work of separation of 0.32 J/m² for this one", "Cu₂HgSiSe₄ ends, before relaxing and in one cell of its face, in Cu₂Se₂, SiSe at 1.0 Å, HgSe at 1.3 Å", "CuTe ends, before relaxing and in one cell of its face, in Te, Cu at 1.7 Å, Cu at 2.2 Å"], "other_endings": [], "bonding": "shortest distance across 3.76 Å (Te–Se, the film's atom first); contacts within 1.17 times their covalent radii and 0.7 Å of both atoms' shortest: none", "structure": {"cell_A": [[6.574, 0.0, 0.0], [0.0, 8.003, 0.0], [0.0, 0.0, 51.84]], "symbols": "Se Se Cu Cu Se Si Hg Se Se Hg Si Se Cu Cu Se Se Se Se Cu Cu Se Si Hg Se Se Hg Si Se Cu Cu Se Se Se Se Cu Cu Se Si Hg Se Se Hg Si Se Cu Cu Se Se Se Se Cu Cu Se Si Hg Se Se Hg Si Se Cu Cu Se Se Te Cu Cu Te Te Cu Cu Te Te Cu Cu Te Te Cu Cu Te Te Cu Cu Te Te Cu Cu Te Te Cu Cu Te Te Cu Cu Te", "substrate_atoms": 64, "positions_from_the_learned_potential_A": [[0.91, 2.2, 6.71], [0.91, 5.8, 6.71], [3.06, 2.07, 7.58], [3.06, 5.92, 7.58], [4.38, 4.0, 7.44], [0.09, 4.0, 7.84], [0.13, 0.01, 8.0], [3.99, 8.0, 8.14], [0.62, 4.0, 10.09], [3.29, 4.0, 9.97], [3.33, 8.0, 10.33], [1.05, 8.0, 10.52], [0.01, 2.01, 11.27], [0.01, 5.99, 11.27], [4.2, 1.81, 11.4], [4.2, 6.19, 11.4], [0.91, 2.19, 13.52], [0.91, 5.82, 13.52], [3.29, 1.99, 13.65], [3.29, 6.01, 13.65], [4.33, 4.0, 14.42], [0.05, 4.0, 14.63], [6.56, 0.0, 14.82], [3.91, 0.0, 14.83], [0.62, 4.0, 16.86], [3.28, 4.0, 16.87], [3.34, 0.0, 17.06], [1.05, 0.0, 17.27], [0.01, 2.01, 18.04], [0.01, 5.99, 18.04], [4.2, 1.81, 18.18], [4.2, 6.19, 18.18], [0.91, 2.19, 20.29], [0.91, 5.82, 20.29], [3.29, 1.99, 20.42], [3.29, 6.01, 20.42], [4.33, 4.0, 21.19], [0.05, 4.0, 21.41], [6.56, 0.0, 21.59], [3.91, 0.0, 21.6], [0.62, 4.0, 23.63], [3.28, 4.0, 23.65], [3.34, 0.0, 23.83], [1.05, 0.0, 24.05], [0.01, 2.01, 24.82], [0.01, 5.99, 24.82], [4.2, 1.81, 24.95], [4.2, 6.19, 24.95], [0.91, 2.19, 27.06], [0.91, 5.82, 27.06], [3.29, 1.98, 27.19], [3.29, 6.02, 27.19], [4.34, 4.0, 27.93], [0.05, 4.0, 28.14], [0.01, 8.0, 28.49], [3.91, 8.0, 28.35], [0.7, 4.0, 30.34], [3.39, 4.02, 30.44], [3.39, 0.01, 30.59], [1.1, 0.0, 31.0], [6.37, 1.93, 30.94], [6.37, 6.07, 30.94], [4.19, 1.83, 31.71], [4.19, 6.2, 31.72], [0.78, 2.02, 45.13], [0.78, 0.02, 43.47], [5.72, 2.03, 43.02], [5.71, 0.03, 41.37], [0.78, 2.03, 38.34], [0.79, 0.02, 36.7], [5.72, 2.03, 36.23], [5.74, 0.02, 34.59], [0.78, 6.02, 45.13], [0.78, 4.02, 43.47], [5.72, 6.03, 43.02], [5.71, 4.03, 41.37], [0.78, 6.01, 38.34], [0.77, 4.02, 36.67], [5.71, 6.01, 36.23], [5.71, 4.02, 34.54], [4.07, 2.02, 45.13], [4.07, 0.02, 43.47], [2.43, 2.03, 43.02], [2.42, 0.03, 41.37], [4.07, 2.03, 38.32], [4.07, 0.02, 36.68], [2.42, 2.03, 36.23], [2.41, 0.02, 34.6], [4.07, 6.02, 45.13], [4.07, 4.02, 43.47], [2.43, 6.03, 43.02], [2.42, 4.03, 41.37], [4.07, 6.02, 38.33], [4.08, 4.02, 36.66], [2.42, 6.01, 36.23], [2.41, 4.02, 34.55]], "relaxed_positions_A": [[0.91, 2.2, 6.71], [0.91, 5.8, 6.71], [3.06, 2.07, 7.58], [3.06, 5.92, 7.58], [4.38, 4.0, 7.44], [0.09, 4.0, 7.84], [0.13, 0.01, 8.0], [3.99, 8.0, 8.14], [0.62, 4.0, 10.09], [3.29, 4.0, 9.97], [3.33, 8.0, 10.33], [1.05, 8.0, 10.52], [0.01, 2.01, 11.27], [0.01, 5.99, 11.27], [4.2, 1.81, 11.4], [4.2, 6.19, 11.4], [0.91, 2.19, 13.52], [0.91, 5.82, 13.52], [3.29, 1.99, 13.65], [3.29, 6.01, 13.65], [4.33, 4.0, 14.42], [0.05, 4.0, 14.63], [6.56, 0.0, 14.82], [3.91, 0.0, 14.83], [0.62, 4.0, 16.86], [3.28, 4.0, 16.87], [3.34, 0.0, 17.06], [1.05, 0.0, 17.27], [0.01, 2.01, 18.04], [0.01, 5.99, 18.04], [4.2, 1.81, 18.18], [4.2, 6.19, 18.18], [0.91, 2.19, 20.29], [0.91, 5.82, 20.29], [3.29, 1.99, 20.42], [3.29, 6.01, 20.42], [4.33, 4.0, 21.19], [0.05, 4.0, 21.41], [6.56, 0.0, 21.59], [3.91, 0.0, 21.6], [0.62, 4.0, 23.63], [3.28, 4.0, 23.65], [3.34, 0.0, 23.83], [1.05, 0.0, 24.05], [0.01, 2.01, 24.82], [0.01, 5.99, 24.82], [4.2, 1.81, 24.95], [4.2, 6.19, 24.95], [0.91, 2.19, 27.06], [0.91, 5.82, 27.06], [3.29, 1.99, 27.19], [3.29, 6.02, 27.19], [4.34, 4.0, 27.92], [0.05, 4.0, 28.16], [0.03, 8.0, 28.46], [3.92, 8.0, 28.34], [0.7, 4.0, 30.36], [3.41, 4.01, 30.43], [3.39, 0.01, 30.57], [1.09, 0.0, 30.98], [6.37, 1.93, 30.96], [6.37, 6.07, 30.96], [4.18, 1.82, 31.72], [4.18, 6.2, 31.72], [0.78, 2.01, 45.22], [0.78, 0.01, 43.56], [5.72, 2.02, 43.1], [5.71, 0.02, 41.45], [0.78, 2.03, 38.33], [0.79, 0.02, 36.72], [5.71, 2.03, 36.23], [5.75, 0.02, 34.61], [0.78, 6.01, 45.22], [0.78, 4.01, 43.56], [5.72, 6.02, 43.1], [5.71, 4.02, 41.45], [0.78, 6.01, 38.33], [0.78, 4.02, 36.68], [5.71, 6.01, 36.23], [5.73, 4.02, 34.56], [4.07, 2.01, 45.22], [4.07, 0.01, 43.56], [2.43, 2.02, 43.1], [2.42, 0.02, 41.45], [4.07, 2.03, 38.32], [4.08, 0.02, 36.68], [2.43, 2.03, 36.23], [2.41, 0.02, 34.62], [4.07, 6.01, 45.22], [4.07, 4.01, 43.56], [2.43, 6.02, 43.1], [2.42, 4.02, 41.45], [4.07, 6.01, 38.32], [4.08, 4.02, 36.67], [2.43, 6.01, 36.23], [2.41, 4.02, 34.57]], "largest_force_eV_per_A": 0.016}, "notes_on_the_results": {"known_limit": "Against measurements of liquid metals on crystals with a gap, this method's works of separation did worse than predicting no change. They are those of ideal, clean faces, and can be many times the measured ones, above all on diamond, SiC and nitrides. "}, "run_times": ["structure search with the learned potential PET-MAD and D3 (96 atoms): 127 s on 16 vCPUs (AMD EPYC).", "r²SCAN+rVV10 potentials and edges of a bulk crystal in our DFT code (16 atoms): 11 s on 16 vCPUs (AMD EPYC).", "HSE06 band edges of a bulk crystal in our DFT code (16 atoms): 12 s on 16 vCPUs (AMD EPYC).", "r²SCAN+rVV10 relaxation of a slab in our DFT code, 3 runs (32 to 96 atoms): 35 to 190 s each on 16 vCPUs (AMD EPYC).", "r²SCAN+rVV10 single point of a slab in our DFT code, 3 runs (32 to 96 atoms): 19 to 366 s each on 16 vCPUs (AMD EPYC, Intel Xeon)."]}